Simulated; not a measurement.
{"series": "Thermal ALD from Ir(EtCp)(cod) and N2H4", "what_changes": "the film or its face", "about": "These values are gathered from the members' own records, and the series may have further members that aren't given here. A pair of members is compared in the methods that have both. The methods disagree on it if two put it in opposite orders, each by more than any stated margin, and it's otherwise too close to tell if one is within that margin. Signs are counted likewise. A percentage is null where the mean size is within the margin. Agreement between methods doesn't show that they're right.", "quantities": [{"quantity": "the lowest temperature at which the film grows, limited or not, in K", "methods_and_checks": ["Our own mean-field simulations of thermal ALD on one face of the film, every 25 °C from 50 to 650 °C, with rate constants from plane-wave DFT: rev-vdW-DF2's structures and vibrations, and each functional's single points. Doses are 10 Pa of the precursor for 2 s and 100 Pa of each co-reactant for 10 s. optB88-vdW is close kin to rev-vdW-DF2, and RPBE has no dispersion, which can give a molecule a false barrier to landing. The model has only the film's own surface and buries free carbon only where a quantity says so, so it can miss the decomposition that ends a real window. It assumes that by-products never return, so that an uphill cycle can run, that a dose of Si or B limits itself, and that just one layer of a compound film can react in a cycle, and mixes freely. It also assumes that H and a co-reactant's own species don't crowd the precursor's, though in DFT's layers they do. Many windows rest on that, so a note gives rev-vdW-DF2's value with shared crowding where it differs. Each cycle has its own list of steps, whose choice can change a carbon-bearing precursor's growth hundreds of times, and decide whether there is any. A full layer can jam, since a step's products need their whole size in it, which can give a false lack of growth. Growth can be very sensitive to those sizes: making one residue 7% smaller cut one cycle's a hundredfold, and giving fragments that differ only in H their own sizes, in place of one, moved some onsets by over 200 K, in several functionals alike. Growth counts as the film's where it's near its composition, the precursor doesn't go on depositing with its residues, and no one foreign solid stays favoured, with over one atom a nm² of its foreign elements on the face, through all the doses (in unlimited growth, the precursor's) of the last cycle, or of most of the last ones where they swing. One usually is after some dose, so a real film may be impure. Growth doesn't count as self-limited where a longer dose of the precursor, or of a co-reactant with Al or Zn, was found to raise the deposit steeply, to several layers. All four functionals put every checked deposition from a halide, a carbonyl or RuO4 too far uphill, by about half of its enthalpy's mean size, so a lack of growth, or etching, may be false even where they agree. This model missed our pass mark against published processes (70% of each outcome right, and temperatures within 50 K, better than guessing their median and 75% in order). So did an earlier version, whose cases guided its changes. It ran at its own doses, on flat faces, and is fitted to no case, but wasn't built blind to any. Growth counted, self-limited or not, at any temperature that the paper tried, unless one foreign solid stayed favoured. The figures are rev-vdW-DF2's. Its new cases are too few for a pass. Of 6 processes that grew the metal, it grew it in 3, but all of those are just old cases with one more dose. In 6 that grew an oxide or a nitride, it grew no metal, but nothing else either. For 7 precursors, its temperatures of decomposition were a mean 219 K from the published ones (42% of the absolute temperature; +162 K with its sign), or 120 K (23%; +40 K) if their carbon can become graphite, against 85 K for guessing their median. Many of the published ones are only upper bounds, and one is disputed. On the old cases, which are no test of the changes, it grew the metal in 19 of the 24 that did (RPBE in 4, and rev-vdW-DF2 in 2 if every adsorbate crowds every other), and wrongly in 3 of the 11 that didn't. It was off by 78 K (16%; +58 K) in 18 lowest reported temperatures of growth, against 47 K for guessing, and by 267 K (50%; +255 K) in 8 of decomposition, or 126 K (24%; +37 K) with graphite, against 86 K. Temperatures outside 50 to 650 °C count as those ends, and without graphite 9 of the 15 precursors didn't decompose below 650 °C. Most of the processes that grew the metal burn the ligands of Ru, Rh or Ir, and none confirms the model's growth from a chloride, or of a silicide or an aluminide. The model also missed our pass mark on published processes for Co, Cu, Ni, Pt, W and four nitrides, with no silicide or aluminide among them. They were listed beforehand, but the model was then changed after runs on closely related cycles, and a few weren't calculated. In rev-vdW-DF2 it grew the metal in 13 of 15 that did (7 if every adsorbate crowds every other, and 4 in RPBE), though two of those were only a Cu precursor's own decomposition. The count stayed at 13 until more of nitrogen's steps were added, which made it 14, but that came after these results had been seen, so the gain is no test. It grew the metal in just 2 of 12 more that had been set aside as poorer tests. It grew a conducting nitride in 2 of 10 that did, and only from 450 °C. Of 28 that gave an oxide, another nitride or nothing, it wrongly grew the conductor in 11 (4 with that crowding), and nothing in 14. With O₂ or O₃ as the only co-reactant, all 12 processes of Co, Cu, Ni and W really gave oxides, but it gave the metal in 7. It was off by a mean 122 K (23% of the absolute temperature; +89 K with its sign) in 11 lowest reported temperatures of growth, most of all on the nitrides, against 79 K for guessing their median. In 11 temperatures of decomposition, many only bounds and none on Cu or Ni, it was off by 264 K (51%; +264 K), or 135 K (26%; +84 K) with graphite, against 66 K. Those figures count as 650 °C the 2 that didn't grow below that, and the 7 that didn't decompose (1 with graphite)."], "members": [{"member": "Ir(100)", "note": "None up to 923 K in RPBE. With shared crowding, 698 K. The cycles already deposit from 598 K in optB88-vdW (solid C), and only the favouring of that solid keeps this from counting. How much of it would form wasn't calculated. At 375 °C rev-vdW-DF2 favours solid C after Ir(EtCp)(cod), by 0.82 eV an atom. The model keeps such atoms on top, for another dose to remove, so a real film may be less pure, or that solid. The precursor's carbon has no sink in the model's main runs, so any that stays shuts the face, and limits the growth by assumption. A lack of deposition by the precursor alone, or a window's upper end, is therefore no sign that it's stable. In the other limit, if its carbon can also become graphite with no barrier, which may be too easy, the precursor alone first goes on depositing at 325 °C in rev-vdW-DF2. Only bare C atoms and chains become graphite, so any other fragments can jam the face, and delay that by over 100 K. At 300 to 325 °C in optB88-vdW the cycles don't settle, but swing, and their mean is given. Such swings need the model's uniform layer, and may not be real.", "rev-vdW-DF2": 623.0, "r²SCAN+rVV10": 648.0, "optB88-vdW": 623.0}, {"member": "Ir(111)", "note": "None up to 923 K in RPBE. With shared crowding, 823 K. The cycles already deposit from 698 K in r²SCAN+rVV10 (solid C), and only the favouring of that solid keeps this from counting. How much of it would form wasn't calculated. At 400 °C rev-vdW-DF2 favours solid C after Ir(EtCp)(cod), by 0.69 eV an atom. The model keeps such atoms on top, for another dose to remove, so a real film may be less pure, or that solid. The precursor's carbon has no sink in the model's main runs, so any that stays shuts the face, and limits the growth by assumption. A lack of deposition by the precursor alone, or a window's upper end, is therefore no sign that it's stable. In the other limit, if its carbon can also become graphite with no barrier, which may be too easy, the precursor alone first goes on depositing at 350 °C in rev-vdW-DF2. Only bare C atoms and chains become graphite, so any other fragments can jam the face, and delay that by over 100 K. At 375 to 425 °C in optB88-vdW the cycles don't settle, but swing, and their mean is given. Such swings need the model's uniform layer, and may not be real. Near or below the simulated amounts of NH*, DFT's layers rebuild the face or react, so their saturation is unsure, and a real face may go on reacting.", "rev-vdW-DF2": 648.0, "r²SCAN+rVV10": 723.0, "optB88-vdW": 698.0}, {"member": "Ir(211)", "note": "With shared crowding, 748 K. The cycles already deposit from 623 K in rev-vdW-DF2 (solid C), 648 K in r²SCAN+rVV10 (solid C) and 623 K in optB88-vdW (solid C), and only the favouring of that solid keeps this from counting. How much of it would form wasn't calculated. At 400 °C rev-vdW-DF2 favours solid C after Ir(EtCp)(cod), by 0.67 eV an atom. The model keeps such atoms on top, for another dose to remove, so a real film may be less pure, or that solid. In the model all sites are alike, and each fragment and top has the best place that was found, so on this face every site can act as the step's edge, and the terraces have no paths of their own. As the precursor lands, a ligand already lets go of much of its hold on the metal, so its binding includes that, and its first barriers aren't those of the whole molecule. Whether a search finds such a form is partly chance, and can make similar precursors' binding differ by over 2 eV. The precursor's carbon has no sink in the model's main runs, so any that stays shuts the face, and limits the growth by assumption. A lack of deposition by the precursor alone, or a window's upper end, is therefore no sign that it's stable. In the other limit, if its carbon can also become graphite with no barrier, which may be too easy, the precursor alone first goes on depositing at 375 °C in rev-vdW-DF2. Only bare C atoms and chains become graphite, so any other fragments can jam the face, and delay that by over 100 K. At 325 °C in rev-vdW-DF2; 375 °C in r²SCAN+rVV10; 350 °C in optB88-vdW the cycles don't settle, but swing, and their mean is given. Such swings need the model's uniform layer, and may not be real.", "rev-vdW-DF2": 648.0, "r²SCAN+rVV10": 673.0, "optB88-vdW": 648.0, "RPBE": 648.0}], "agreement": {"margin": 25.0, "all methods but RPBE": {"on_each_member's_sign": {"agree": 3, "disagree": 0}, "on_each_pair's_order": {"agree": 0, "disagree": 0, "too_close_to_tell": 3}}, "all methods": {"on_each_member's_sign": {"agree": 3, "disagree": 0}, "on_each_pair's_order": {"agree": 0, "disagree": 0, "too_close_to_tell": 3}}, "r²SCAN+rVV10 against rev-vdW-DF2": {"on_each_member's_sign": {"agree": 3, "disagree": 0}, "on_each_pair's_order": {"agree": 0, "disagree": 0, "too_close_to_tell": 3}, "mean_difference": 41.7, "mean_absolute_difference_as_percent_of_the_mean_size": 6.5, "mean_absolute_difference_in_changes_between_members_as_percent_of_their_mean_size": null}, "optB88-vdW against rev-vdW-DF2": {"on_each_member's_sign": {"agree": 3, "disagree": 0}, "on_each_pair's_order": {"agree": 0, "disagree": 0, "too_close_to_tell": 3}, "mean_difference": 16.7, "mean_absolute_difference_as_percent_of_the_mean_size": 2.6, "mean_absolute_difference_in_changes_between_members_as_percent_of_their_mean_size": null}}}, {"quantity": "the lowest temperature at which one dose of the precursor by itself leaves a C atom a nm² in broken ligands, in K", "methods_and_checks": ["Our own mean-field simulations of thermal ALD on one face of the film, every 25 °C from 50 to 650 °C, with rate constants from plane-wave DFT: rev-vdW-DF2's structures and vibrations, and each functional's single points. Doses are 10 Pa of the precursor for 2 s and 100 Pa of each co-reactant for 10 s. optB88-vdW is close kin to rev-vdW-DF2, and RPBE has no dispersion, which can give a molecule a false barrier to landing. The model has only the film's own surface and buries free carbon only where a quantity says so, so it can miss the decomposition that ends a real window. It assumes that by-products never return, so that an uphill cycle can run, that a dose of Si or B limits itself, and that just one layer of a compound film can react in a cycle, and mixes freely. It also assumes that H and a co-reactant's own species don't crowd the precursor's, though in DFT's layers they do. Many windows rest on that, so a note gives rev-vdW-DF2's value with shared crowding where it differs. Each cycle has its own list of steps, whose choice can change a carbon-bearing precursor's growth hundreds of times, and decide whether there is any. A full layer can jam, since a step's products need their whole size in it, which can give a false lack of growth. Growth can be very sensitive to those sizes: making one residue 7% smaller cut one cycle's a hundredfold, and giving fragments that differ only in H their own sizes, in place of one, moved some onsets by over 200 K, in several functionals alike. Growth counts as the film's where it's near its composition, the precursor doesn't go on depositing with its residues, and no one foreign solid stays favoured, with over one atom a nm² of its foreign elements on the face, through all the doses (in unlimited growth, the precursor's) of the last cycle, or of most of the last ones where they swing. One usually is after some dose, so a real film may be impure. Growth doesn't count as self-limited where a longer dose of the precursor, or of a co-reactant with Al or Zn, was found to raise the deposit steeply, to several layers. All four functionals put every checked deposition from a halide, a carbonyl or RuO4 too far uphill, by about half of its enthalpy's mean size, so a lack of growth, or etching, may be false even where they agree. This model missed our pass mark against published processes (70% of each outcome right, and temperatures within 50 K, better than guessing their median and 75% in order). So did an earlier version, whose cases guided its changes. It ran at its own doses, on flat faces, and is fitted to no case, but wasn't built blind to any. Growth counted, self-limited or not, at any temperature that the paper tried, unless one foreign solid stayed favoured. The figures are rev-vdW-DF2's. Its new cases are too few for a pass. Of 6 processes that grew the metal, it grew it in 3, but all of those are just old cases with one more dose. In 6 that grew an oxide or a nitride, it grew no metal, but nothing else either. For 7 precursors, its temperatures of decomposition were a mean 219 K from the published ones (42% of the absolute temperature; +162 K with its sign), or 120 K (23%; +40 K) if their carbon can become graphite, against 85 K for guessing their median. Many of the published ones are only upper bounds, and one is disputed. On the old cases, which are no test of the changes, it grew the metal in 19 of the 24 that did (RPBE in 4, and rev-vdW-DF2 in 2 if every adsorbate crowds every other), and wrongly in 3 of the 11 that didn't. It was off by 78 K (16%; +58 K) in 18 lowest reported temperatures of growth, against 47 K for guessing, and by 267 K (50%; +255 K) in 8 of decomposition, or 126 K (24%; +37 K) with graphite, against 86 K. Temperatures outside 50 to 650 °C count as those ends, and without graphite 9 of the 15 precursors didn't decompose below 650 °C. Most of the processes that grew the metal burn the ligands of Ru, Rh or Ir, and none confirms the model's growth from a chloride, or of a silicide or an aluminide. The model also missed our pass mark on published processes for Co, Cu, Ni, Pt, W and four nitrides, with no silicide or aluminide among them. They were listed beforehand, but the model was then changed after runs on closely related cycles, and a few weren't calculated. In rev-vdW-DF2 it grew the metal in 13 of 15 that did (7 if every adsorbate crowds every other, and 4 in RPBE), though two of those were only a Cu precursor's own decomposition. The count stayed at 13 until more of nitrogen's steps were added, which made it 14, but that came after these results had been seen, so the gain is no test. It grew the metal in just 2 of 12 more that had been set aside as poorer tests. It grew a conducting nitride in 2 of 10 that did, and only from 450 °C. Of 28 that gave an oxide, another nitride or nothing, it wrongly grew the conductor in 11 (4 with that crowding), and nothing in 14. With O₂ or O₃ as the only co-reactant, all 12 processes of Co, Cu, Ni and W really gave oxides, but it gave the metal in 7. It was off by a mean 122 K (23% of the absolute temperature; +89 K with its sign) in 11 lowest reported temperatures of growth, most of all on the nitrides, against 79 K for guessing their median. In 11 temperatures of decomposition, many only bounds and none on Cu or Ni, it was off by 264 K (51%; +264 K), or 135 K (26%; +84 K) with graphite, against 66 K. Those figures count as 650 °C the 2 that didn't grow below that, and the 7 that didn't decompose (1 with graphite)."], "members": [{"member": "Ir(100)", "note": "None up to 923 K in RPBE. Perhaps lower in rev-vdW-DF2, r²SCAN+rVV10 and optB88-vdW. The precursor's carbon has no sink in the model's main runs, so any that stays shuts the face, and limits the growth by assumption. A lack of deposition by the precursor alone, or a window's upper end, is therefore no sign that it's stable. In the other limit, if its carbon can also become graphite with no barrier, which may be too easy, the precursor alone first goes on depositing at 325 °C in rev-vdW-DF2. Only bare C atoms and chains become graphite, so any other fragments can jam the face, and delay that by over 100 K.", "rev-vdW-DF2": 323.0, "r²SCAN+rVV10": 323.0, "optB88-vdW": 323.0}, {"member": "Ir(111)", "note": "None up to 923 K in RPBE. Perhaps lower in rev-vdW-DF2, r²SCAN+rVV10 and optB88-vdW. The precursor's carbon has no sink in the model's main runs, so any that stays shuts the face, and limits the growth by assumption. A lack of deposition by the precursor alone, or a window's upper end, is therefore no sign that it's stable. In the other limit, if its carbon can also become graphite with no barrier, which may be too easy, the precursor alone first goes on depositing at 350 °C in rev-vdW-DF2. Only bare C atoms and chains become graphite, so any other fragments can jam the face, and delay that by over 100 K.", "rev-vdW-DF2": 323.0, "r²SCAN+rVV10": 323.0, "optB88-vdW": 323.0}, {"member": "Ir(211)", "note": "Perhaps lower in rev-vdW-DF2, r²SCAN+rVV10, optB88-vdW and RPBE. In the model all sites are alike, and each fragment and top has the best place that was found, so on this face every site can act as the step's edge, and the terraces have no paths of their own. As the precursor lands, a ligand already lets go of much of its hold on the metal, so its binding includes that, and its first barriers aren't those of the whole molecule. Whether a search finds such a form is partly chance, and can make similar precursors' binding differ by over 2 eV. The precursor's carbon has no sink in the model's main runs, so any that stays shuts the face, and limits the growth by assumption. A lack of deposition by the precursor alone, or a window's upper end, is therefore no sign that it's stable. In the other limit, if its carbon can also become graphite with no barrier, which may be too easy, the precursor alone first goes on depositing at 375 °C in rev-vdW-DF2. Only bare C atoms and chains become graphite, so any other fragments can jam the face, and delay that by over 100 K.", "rev-vdW-DF2": 323.0, "r²SCAN+rVV10": 323.0, "optB88-vdW": 323.0, "RPBE": 323.0}], "agreement": {"margin": 25.0, "all methods but RPBE": {"on_each_member's_sign": {"agree": 3, "disagree": 0}, "on_each_pair's_order": {"agree": 0, "disagree": 0, "too_close_to_tell": 3}}, "all methods": {"on_each_member's_sign": {"agree": 3, "disagree": 0}, "on_each_pair's_order": {"agree": 0, "disagree": 0, "too_close_to_tell": 3}}, "r²SCAN+rVV10 against rev-vdW-DF2": {"on_each_member's_sign": {"agree": 3, "disagree": 0}, "on_each_pair's_order": {"agree": 0, "disagree": 0, "too_close_to_tell": 3}, "mean_difference": 0.0, "mean_absolute_difference_as_percent_of_the_mean_size": 0.0, "mean_absolute_difference_in_changes_between_members_as_percent_of_their_mean_size": null}, "optB88-vdW against rev-vdW-DF2": {"on_each_member's_sign": {"agree": 3, "disagree": 0}, "on_each_pair's_order": {"agree": 0, "disagree": 0, "too_close_to_tell": 3}, "mean_difference": 0.0, "mean_absolute_difference_as_percent_of_the_mean_size": 0.0, "mean_absolute_difference_in_changes_between_members_as_percent_of_their_mean_size": null}}}, {"quantity": "the lowest temperature at which the precursor by itself goes on depositing if its carbon can also become graphite with no barrier, in K", "methods_and_checks": ["Our own mean-field simulations of thermal ALD on one face of the film, every 25 °C from 50 to 650 °C, with rate constants from plane-wave DFT: rev-vdW-DF2's structures and vibrations, and each functional's single points. Doses are 10 Pa of the precursor for 2 s and 100 Pa of each co-reactant for 10 s. optB88-vdW is close kin to rev-vdW-DF2, and RPBE has no dispersion, which can give a molecule a false barrier to landing. The model has only the film's own surface and buries free carbon only where a quantity says so, so it can miss the decomposition that ends a real window. It assumes that by-products never return, so that an uphill cycle can run, that a dose of Si or B limits itself, and that just one layer of a compound film can react in a cycle, and mixes freely. It also assumes that H and a co-reactant's own species don't crowd the precursor's, though in DFT's layers they do. Many windows rest on that, so a note gives rev-vdW-DF2's value with shared crowding where it differs. Each cycle has its own list of steps, whose choice can change a carbon-bearing precursor's growth hundreds of times, and decide whether there is any. A full layer can jam, since a step's products need their whole size in it, which can give a false lack of growth. Growth can be very sensitive to those sizes: making one residue 7% smaller cut one cycle's a hundredfold, and giving fragments that differ only in H their own sizes, in place of one, moved some onsets by over 200 K, in several functionals alike. Growth counts as the film's where it's near its composition, the precursor doesn't go on depositing with its residues, and no one foreign solid stays favoured, with over one atom a nm² of its foreign elements on the face, through all the doses (in unlimited growth, the precursor's) of the last cycle, or of most of the last ones where they swing. One usually is after some dose, so a real film may be impure. Growth doesn't count as self-limited where a longer dose of the precursor, or of a co-reactant with Al or Zn, was found to raise the deposit steeply, to several layers. All four functionals put every checked deposition from a halide, a carbonyl or RuO4 too far uphill, by about half of its enthalpy's mean size, so a lack of growth, or etching, may be false even where they agree. This model missed our pass mark against published processes (70% of each outcome right, and temperatures within 50 K, better than guessing their median and 75% in order). So did an earlier version, whose cases guided its changes. It ran at its own doses, on flat faces, and is fitted to no case, but wasn't built blind to any. Growth counted, self-limited or not, at any temperature that the paper tried, unless one foreign solid stayed favoured. The figures are rev-vdW-DF2's. Its new cases are too few for a pass. Of 6 processes that grew the metal, it grew it in 3, but all of those are just old cases with one more dose. In 6 that grew an oxide or a nitride, it grew no metal, but nothing else either. For 7 precursors, its temperatures of decomposition were a mean 219 K from the published ones (42% of the absolute temperature; +162 K with its sign), or 120 K (23%; +40 K) if their carbon can become graphite, against 85 K for guessing their median. Many of the published ones are only upper bounds, and one is disputed. On the old cases, which are no test of the changes, it grew the metal in 19 of the 24 that did (RPBE in 4, and rev-vdW-DF2 in 2 if every adsorbate crowds every other), and wrongly in 3 of the 11 that didn't. It was off by 78 K (16%; +58 K) in 18 lowest reported temperatures of growth, against 47 K for guessing, and by 267 K (50%; +255 K) in 8 of decomposition, or 126 K (24%; +37 K) with graphite, against 86 K. Temperatures outside 50 to 650 °C count as those ends, and without graphite 9 of the 15 precursors didn't decompose below 650 °C. Most of the processes that grew the metal burn the ligands of Ru, Rh or Ir, and none confirms the model's growth from a chloride, or of a silicide or an aluminide. The model also missed our pass mark on published processes for Co, Cu, Ni, Pt, W and four nitrides, with no silicide or aluminide among them. They were listed beforehand, but the model was then changed after runs on closely related cycles, and a few weren't calculated. In rev-vdW-DF2 it grew the metal in 13 of 15 that did (7 if every adsorbate crowds every other, and 4 in RPBE), though two of those were only a Cu precursor's own decomposition. The count stayed at 13 until more of nitrogen's steps were added, which made it 14, but that came after these results had been seen, so the gain is no test. It grew the metal in just 2 of 12 more that had been set aside as poorer tests. It grew a conducting nitride in 2 of 10 that did, and only from 450 °C. Of 28 that gave an oxide, another nitride or nothing, it wrongly grew the conductor in 11 (4 with that crowding), and nothing in 14. With O₂ or O₃ as the only co-reactant, all 12 processes of Co, Cu, Ni and W really gave oxides, but it gave the metal in 7. It was off by a mean 122 K (23% of the absolute temperature; +89 K with its sign) in 11 lowest reported temperatures of growth, most of all on the nitrides, against 79 K for guessing their median. In 11 temperatures of decomposition, many only bounds and none on Cu or Ni, it was off by 264 K (51%; +264 K), or 135 K (26%; +84 K) with graphite, against 66 K. Those figures count as 650 °C the 2 that didn't grow below that, and the 7 that didn't decompose (1 with graphite)."], "members": [{"member": "Ir(100)", "note": "No temperature can be given in RPBE. With shared crowding, 573 K. The precursor's carbon has no sink in the model's main runs, so any that stays shuts the face, and limits the growth by assumption. A lack of deposition by the precursor alone, or a window's upper end, is therefore no sign that it's stable. In the other limit, if its carbon can also become graphite with no barrier, which may be too easy, the precursor alone first goes on depositing at 325 °C in rev-vdW-DF2. Only bare C atoms and chains become graphite, so any other fragments can jam the face, and delay that by over 100 K.", "rev-vdW-DF2": 598.0, "r²SCAN+rVV10": 623.0, "optB88-vdW": 598.0}, {"member": "Ir(111)", "note": "No temperature can be given in RPBE. The precursor's carbon has no sink in the model's main runs, so any that stays shuts the face, and limits the growth by assumption. A lack of deposition by the precursor alone, or a window's upper end, is therefore no sign that it's stable. In the other limit, if its carbon can also become graphite with no barrier, which may be too easy, the precursor alone first goes on depositing at 350 °C in rev-vdW-DF2. Only bare C atoms and chains become graphite, so any other fragments can jam the face, and delay that by over 100 K.", "rev-vdW-DF2": 623.0, "r²SCAN+rVV10": 698.0, "optB88-vdW": 623.0}, {"member": "Ir(211)", "note": "In the model all sites are alike, and each fragment and top has the best place that was found, so on this face every site can act as the step's edge, and the terraces have no paths of their own. As the precursor lands, a ligand already lets go of much of its hold on the metal, so its binding includes that, and its first barriers aren't those of the whole molecule. Whether a search finds such a form is partly chance, and can make similar precursors' binding differ by over 2 eV. The precursor's carbon has no sink in the model's main runs, so any that stays shuts the face, and limits the growth by assumption. A lack of deposition by the precursor alone, or a window's upper end, is therefore no sign that it's stable. In the other limit, if its carbon can also become graphite with no barrier, which may be too easy, the precursor alone first goes on depositing at 375 °C in rev-vdW-DF2. Only bare C atoms and chains become graphite, so any other fragments can jam the face, and delay that by over 100 K.", "rev-vdW-DF2": 648.0, "r²SCAN+rVV10": 673.0, "optB88-vdW": 673.0, "RPBE": 673.0}], "agreement": {"margin": 25.0, "all methods but RPBE": {"on_each_member's_sign": {"agree": 3, "disagree": 0}, "on_each_pair's_order": {"agree": 1, "disagree": 0, "too_close_to_tell": 2}}, "all methods": {"on_each_member's_sign": {"agree": 3, "disagree": 0}, "on_each_pair's_order": {"agree": 1, "disagree": 0, "too_close_to_tell": 2}}, "r²SCAN+rVV10 against rev-vdW-DF2": {"on_each_member's_sign": {"agree": 3, "disagree": 0}, "on_each_pair's_order": {"agree": 1, "disagree": 0, "too_close_to_tell": 2}, "mean_difference": 41.7, "mean_absolute_difference_as_percent_of_the_mean_size": 6.7, "mean_absolute_difference_in_changes_between_members_as_percent_of_their_mean_size": 100.0}, "optB88-vdW against rev-vdW-DF2": {"on_each_member's_sign": {"agree": 3, "disagree": 0}, "on_each_pair's_order": {"agree": 1, "disagree": 0, "too_close_to_tell": 2}, "mean_difference": 8.33, "mean_absolute_difference_as_percent_of_the_mean_size": 1.3, "mean_absolute_difference_in_changes_between_members_as_percent_of_their_mean_size": 50.0}}}, {"quantity": "the width of the film's window of self-limited growth up to 400 °C, in K (25 for each temperature in it)", "methods_and_checks": ["Our own mean-field simulations of thermal ALD on one face of the film, every 25 °C from 50 to 650 °C, with rate constants from plane-wave DFT: rev-vdW-DF2's structures and vibrations, and each functional's single points. Doses are 10 Pa of the precursor for 2 s and 100 Pa of each co-reactant for 10 s. optB88-vdW is close kin to rev-vdW-DF2, and RPBE has no dispersion, which can give a molecule a false barrier to landing. The model has only the film's own surface and buries free carbon only where a quantity says so, so it can miss the decomposition that ends a real window. It assumes that by-products never return, so that an uphill cycle can run, that a dose of Si or B limits itself, and that just one layer of a compound film can react in a cycle, and mixes freely. It also assumes that H and a co-reactant's own species don't crowd the precursor's, though in DFT's layers they do. Many windows rest on that, so a note gives rev-vdW-DF2's value with shared crowding where it differs. Each cycle has its own list of steps, whose choice can change a carbon-bearing precursor's growth hundreds of times, and decide whether there is any. A full layer can jam, since a step's products need their whole size in it, which can give a false lack of growth. Growth can be very sensitive to those sizes: making one residue 7% smaller cut one cycle's a hundredfold, and giving fragments that differ only in H their own sizes, in place of one, moved some onsets by over 200 K, in several functionals alike. Growth counts as the film's where it's near its composition, the precursor doesn't go on depositing with its residues, and no one foreign solid stays favoured, with over one atom a nm² of its foreign elements on the face, through all the doses (in unlimited growth, the precursor's) of the last cycle, or of most of the last ones where they swing. One usually is after some dose, so a real film may be impure. Growth doesn't count as self-limited where a longer dose of the precursor, or of a co-reactant with Al or Zn, was found to raise the deposit steeply, to several layers. All four functionals put every checked deposition from a halide, a carbonyl or RuO4 too far uphill, by about half of its enthalpy's mean size, so a lack of growth, or etching, may be false even where they agree. This model missed our pass mark against published processes (70% of each outcome right, and temperatures within 50 K, better than guessing their median and 75% in order). So did an earlier version, whose cases guided its changes. It ran at its own doses, on flat faces, and is fitted to no case, but wasn't built blind to any. Growth counted, self-limited or not, at any temperature that the paper tried, unless one foreign solid stayed favoured. The figures are rev-vdW-DF2's. Its new cases are too few for a pass. Of 6 processes that grew the metal, it grew it in 3, but all of those are just old cases with one more dose. In 6 that grew an oxide or a nitride, it grew no metal, but nothing else either. For 7 precursors, its temperatures of decomposition were a mean 219 K from the published ones (42% of the absolute temperature; +162 K with its sign), or 120 K (23%; +40 K) if their carbon can become graphite, against 85 K for guessing their median. Many of the published ones are only upper bounds, and one is disputed. On the old cases, which are no test of the changes, it grew the metal in 19 of the 24 that did (RPBE in 4, and rev-vdW-DF2 in 2 if every adsorbate crowds every other), and wrongly in 3 of the 11 that didn't. It was off by 78 K (16%; +58 K) in 18 lowest reported temperatures of growth, against 47 K for guessing, and by 267 K (50%; +255 K) in 8 of decomposition, or 126 K (24%; +37 K) with graphite, against 86 K. Temperatures outside 50 to 650 °C count as those ends, and without graphite 9 of the 15 precursors didn't decompose below 650 °C. Most of the processes that grew the metal burn the ligands of Ru, Rh or Ir, and none confirms the model's growth from a chloride, or of a silicide or an aluminide. The model also missed our pass mark on published processes for Co, Cu, Ni, Pt, W and four nitrides, with no silicide or aluminide among them. They were listed beforehand, but the model was then changed after runs on closely related cycles, and a few weren't calculated. In rev-vdW-DF2 it grew the metal in 13 of 15 that did (7 if every adsorbate crowds every other, and 4 in RPBE), though two of those were only a Cu precursor's own decomposition. The count stayed at 13 until more of nitrogen's steps were added, which made it 14, but that came after these results had been seen, so the gain is no test. It grew the metal in just 2 of 12 more that had been set aside as poorer tests. It grew a conducting nitride in 2 of 10 that did, and only from 450 °C. Of 28 that gave an oxide, another nitride or nothing, it wrongly grew the conductor in 11 (4 with that crowding), and nothing in 14. With O₂ or O₃ as the only co-reactant, all 12 processes of Co, Cu, Ni and W really gave oxides, but it gave the metal in 7. It was off by a mean 122 K (23% of the absolute temperature; +89 K with its sign) in 11 lowest reported temperatures of growth, most of all on the nitrides, against 79 K for guessing their median. In 11 temperatures of decomposition, many only bounds and none on Cu or Ni, it was off by 264 K (51%; +264 K), or 135 K (26%; +84 K) with graphite, against 66 K. Those figures count as 650 °C the 2 that didn't grow below that, and the 7 that didn't decompose (1 with graphite)."], "members": [{"member": "Ir(100)", "note": "With shared crowding, 0 K. The precursor's own deposition leaves 0 K of rev-vdW-DF2's window if its carbon can also become graphite with no barrier. At 375 °C rev-vdW-DF2 favours solid C after Ir(EtCp)(cod), by 0.82 eV an atom. The model keeps such atoms on top, for another dose to remove, so a real film may be less pure, or that solid. The precursor's carbon has no sink in the model's main runs, so any that stays shuts the face, and limits the growth by assumption. A lack of deposition by the precursor alone, or a window's upper end, is therefore no sign that it's stable. In the other limit, if its carbon can also become graphite with no barrier, which may be too easy, the precursor alone first goes on depositing at 325 °C in rev-vdW-DF2. Only bare C atoms and chains become graphite, so any other fragments can jam the face, and delay that by over 100 K. At 300 to 325 °C in optB88-vdW the cycles don't settle, but swing, and their mean is given. Such swings need the model's uniform layer, and may not be real.", "rev-vdW-DF2": 75.0, "r²SCAN+rVV10": 50.0, "optB88-vdW": 75.0, "RPBE": 0.0}, {"member": "Ir(111)", "note": "With shared crowding, 0 K. The precursor's own deposition leaves 0 K of rev-vdW-DF2's window if its carbon can also become graphite with no barrier. At 400 °C rev-vdW-DF2 favours solid C after Ir(EtCp)(cod), by 0.69 eV an atom. The model keeps such atoms on top, for another dose to remove, so a real film may be less pure, or that solid. The precursor's carbon has no sink in the model's main runs, so any that stays shuts the face, and limits the growth by assumption. A lack of deposition by the precursor alone, or a window's upper end, is therefore no sign that it's stable. In the other limit, if its carbon can also become graphite with no barrier, which may be too easy, the precursor alone first goes on depositing at 350 °C in rev-vdW-DF2. Only bare C atoms and chains become graphite, so any other fragments can jam the face, and delay that by over 100 K. At 375 to 425 °C in optB88-vdW the cycles don't settle, but swing, and their mean is given. Such swings need the model's uniform layer, and may not be real. Near or below the simulated amounts of NH*, DFT's layers rebuild the face or react, so their saturation is unsure, and a real face may go on reacting.", "rev-vdW-DF2": 50.0, "r²SCAN+rVV10": 0.0, "optB88-vdW": 0.0, "RPBE": 0.0}, {"member": "Ir(211)", "note": "With shared crowding, 0 K. The precursor's own deposition leaves 0 K of rev-vdW-DF2's window if its carbon can also become graphite with no barrier. At 400 °C rev-vdW-DF2 favours solid C after Ir(EtCp)(cod), by 0.67 eV an atom. The model keeps such atoms on top, for another dose to remove, so a real film may be less pure, or that solid. In the model all sites are alike, and each fragment and top has the best place that was found, so on this face every site can act as the step's edge, and the terraces have no paths of their own. As the precursor lands, a ligand already lets go of much of its hold on the metal, so its binding includes that, and its first barriers aren't those of the whole molecule. Whether a search finds such a form is partly chance, and can make similar precursors' binding differ by over 2 eV. The precursor's carbon has no sink in the model's main runs, so any that stays shuts the face, and limits the growth by assumption. A lack of deposition by the precursor alone, or a window's upper end, is therefore no sign that it's stable. In the other limit, if its carbon can also become graphite with no barrier, which may be too easy, the precursor alone first goes on depositing at 375 °C in rev-vdW-DF2. Only bare C atoms and chains become graphite, so any other fragments can jam the face, and delay that by over 100 K. At 325 °C in rev-vdW-DF2; 375 °C in r²SCAN+rVV10; 350 °C in optB88-vdW the cycles don't settle, but swing, and their mean is given. Such swings need the model's uniform layer, and may not be real.", "rev-vdW-DF2": 50.0, "r²SCAN+rVV10": 25.0, "optB88-vdW": 50.0, "RPBE": 50.0}], "agreement": {"margin": 25.0, "all methods but RPBE": {"on_each_member's_sign": {"agree": 1, "disagree": 0, "too_close_to_tell": 2}, "on_each_pair's_order": {"agree": 0, "disagree": 0, "too_close_to_tell": 3}}, "all methods": {"on_each_member's_sign": {"agree": 0, "disagree": 0, "too_close_to_tell": 3}, "on_each_pair's_order": {"agree": 0, "disagree": 0, "too_close_to_tell": 3}}, "r²SCAN+rVV10 against rev-vdW-DF2": {"on_each_member's_sign": {"agree": 1, "disagree": 0, "too_close_to_tell": 2}, "on_each_pair's_order": {"agree": 0, "disagree": 0, "too_close_to_tell": 3}, "mean_difference": -33.3, "mean_absolute_difference_as_percent_of_the_mean_size": 57.1, "mean_absolute_difference_in_changes_between_members_as_percent_of_their_mean_size": null}, "optB88-vdW against rev-vdW-DF2": {"on_each_member's_sign": {"agree": 2, "disagree": 0, "too_close_to_tell": 1}, "on_each_pair's_order": {"agree": 0, "disagree": 0, "too_close_to_tell": 3}, "mean_difference": -16.7, "mean_absolute_difference_as_percent_of_the_mean_size": 28.6, "mean_absolute_difference_in_changes_between_members_as_percent_of_their_mean_size": null}, "RPBE against rev-vdW-DF2": {"on_each_member's_sign": {"agree": 1, "disagree": 0, "too_close_to_tell": 2}, "on_each_pair's_order": {"agree": 0, "disagree": 0, "too_close_to_tell": 3}, "mean_difference": -41.7, "mean_absolute_difference_as_percent_of_the_mean_size": 71.4, "mean_absolute_difference_in_changes_between_members_as_percent_of_their_mean_size": null}}}]}